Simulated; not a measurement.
{"material": "P-4m2 AlInP₂(112) [zincblende (110)] on R-3m SrCN₂(01-12)", "family": "junctions of semiconductors and insulators", "design": {"substrate": "SrCN2", "film": "AlInP2", "fit": 1}, "method": "One abrupt interface between two stoichiometric slabs in vacuum, at 0 K, with the film strained to the substrate. Indices are on the axes of each space group's standard setting. Each crystal was relaxed beforehand in r²SCAN+rVV10 in VASP. The learned potential PET-MAD ranked its faces and endings, and with D3 chose the arrangement, and but for magnetic metals and some other magnets set the film's thinning and inner displacements and each slab's far face, which DFT holds as they are. r²SCAN+rVV10 in our DFT code (PAW, 480 eV, dipole correction) relaxed up to 6 Å on each side of the interface, and the same atoms of each slab alone, for up to three pairs of endings. The values are those of the pair with the highest work of separation less the cost of its two cuts, which is the potential's less what the bare slabs gain in DFT. Band edges are those of the unstrained bulk crystals in HSE06, plus any spin–orbit shift from r²SCAN in VASP, lined up by the atoms' potentials in each slab's middle, and followed to the interface along any field there.", "check_against_measurements": {"summary": "The valence offsets were compared with published measurements on 103 pairs, whatever face was measured, and the conduction offsets on 40, many of them derived from measured gaps. They were 0.91 and 0.93 eV off (root mean square). Half of the valence offsets were within 0.38 eV, but 19 missed by over 1 eV, and the worst by 3.9 eV. Sorted afterwards, those with a face that is said to be made neutral by a partly filled plane, or with a warning of a field, did no better than predicting no change, and those with a gap of over 6 eV were about 1.2 eV off. The work and the dipole are unchecked. About a fifth of the library was added after this comparison: most of its magnets, ordered alloys and semimetals, every crystal of over 24 atoms, and those with Pr, Nd or a noble gas.", "properties": {"valence offset": {"bar": "missed, with a mean error in a change of 0.92 eV, against a bar of 0.35 and 1.76 for predicting no change", "least_change_taken_as_resolved": "0.95 eV"}, "conduction offset": {"bar": "missed, with a mean error in a change of 0.70 eV, against a bar of 0.35 and 1.42 for predicting no change", "least_change_taken_as_resolved": "0.95 eV"}}}, "known_limit": "Our DFT code often warns that a k-mesh, which is shifted off Γ, lacks the crystal's symmetry. For 107 bulk crystals with that warning, the HSE06 gaps were within 0.1 eV of VASP's. Its effect on the slabs is untested.", "warnings": ["AlInP₂ is a small ordered cell, which stands for a crystal whose mixed atoms are usually disordered. Its gap and band edges may differ from a random one's by a few tenths of an eV.", "Nothing tests how far the two crystals would react in time, or whether this interface could be grown. Other faces, endings or oxygen contents can give very different values."], "substrate": {"formula": "SrCN2", "space_group": "R-3m", "lattice_lengths_A": [3.952, 3.952, 15.122], "face": "(01-12)", "cells_in_the_ending": 1, "outer_planes_before_relaxing": "N, SrC at 0.5 Å, N at 1.0 Å", "on_the_relaxed_bare_face": "each element's outermost atom lies at a depth of 0.0 Å for N, 0.4 Å for C and 0.4 Å for Sr", "hse06_gap_eV": 4.41, "r2scan_rvv10_gap_without_spin_orbit_coupling_eV": 3.46, "spin_orbit_coupling_included": true, "bare_ionisation_energy_eV": 5.08, "bare_electron_affinity_eV": 0.67}, "film": {"formula": "AlInP2", "space_group": "P-4m2", "lattice_lengths_A": [4.0, 4.0, 5.688], "face": "(112)", "cells_in_the_ending": 1, "outer_planes_before_relaxing": "AlInP₂, AlInP₂ at 2.1 Å", "on_the_relaxed_bare_face": "each element's outermost atom lies at a depth of 0.0 Å for P, 0.7 Å for In and 0.8 Å for Al", "note": "The lattice lengths are the unstrained crystal's, and the bare levels the strained film's.", "hse06_gap_eV": 2.19, "r2scan_rvv10_gap_without_spin_orbit_coupling_eV": 1.84, "spin_orbit_coupling_included": true, "bare_ionisation_energy_eV": 5.76, "bare_electron_affinity_eV": 3.57}, "fit": "1 cell of AlInP₂(112) on 2 of SrCN₂(01-12), with [1-10] along [01-1-1], in 43.7 Å² and 84 atoms; the film is strained by −1.5% and −2.2% in the plane and +1.5% along its normal", "values": {"valence_offset_eV": 2.13, "conduction_offset_eV": -0.09, "work_of_separation_J_per_m2": 1.16, "shortest_distance_across_A": 2.0, "interface_dipole_eV": 2.8, "alignment": "between types I and II, as the two conduction edges are nearly level"}, "standard_errors": {}, "definitions": {"valence_offset_eV": "The film's valence edge less the substrate's.", "conduction_offset_eV": "The film's conduction edge less the substrate's.", "work_of_separation_J_per_m2": "The energy to part the interface into two relaxed slabs, with the film still strained.", "shortest_distance_across_A": "The shortest distance between an atom of the substrate and one of the film.", "interface_dipole_eV": "How far joining raises the film's levels against the substrate's, from where a common vacuum level puts them."}, "search": ["the learned potential PET-MAD, with D3's dispersion, relaxed 32 placings, and has a work of separation of 1.22 J/m² for this one", "SrCN₂ ends, before relaxing and in one cell of its face, in N, SrC at 0.5 Å, N at 1.0 Å", "AlInP₂ ends, before relaxing and in one cell of its face, in AlInP₂, AlInP₂ at 2.1 Å", "AlInP₂'s indices are on its ordered cell's axes, and its (112) is the (110) face of its parent zincblende"], "other_endings": [], "bonding": "shortest distance across 2.00 Å (Al–N, the film's atom first); contacts within 1.17 times their covalent radii and 0.7 Å of both atoms' shortest: Al–N 2.3 per nm² at 2.00 Å, In–N 2.3 per nm² at 2.44 Å, P–Sr 4.6 per nm² at 3.00–3.01 Å", "structure": {"cell_A": [[0.0, 5.533, 0.0], [-7.904, 0.0, 0.0], [0.0, 0.0, 50.4]], "symbols": "N Sr C N N Sr C N N Sr C N N Sr C N N Sr C N N Sr C N N Sr C N N Sr C N N Sr C N N Sr C N N Sr C N N Sr C N P In Al P P In Al P P In Al P P In Al P P In Al P P In Al P P In Al P P In Al P P In Al P", "substrate_atoms": 48, "positions_from_the_learned_potential_A": [[-7.9, 2.3, 7.64], [-1.97, 3.84, 8.04], [-3.95, 1.14, 8.0], [-3.95, 5.49, 8.38], [-1.98, 3.76, 10.6], [-3.95, 5.4, 11.04], [-1.98, 2.62, 11.08], [-1.98, 1.5, 11.56], [-0.0, 5.19, 13.67], [-1.98, 1.3, 14.18], [-3.95, 4.07, 14.18], [-3.95, 2.94, 14.69], [-1.98, 1.07, 16.79], [-3.95, 2.71, 17.3], [-1.98, 5.48, 17.3], [-1.98, 4.35, 17.81], [-7.9, 2.52, 19.95], [-1.97, 4.19, 20.39], [-3.94, 1.42, 20.5], [-3.93, 0.32, 21.05], [-1.97, 3.8, 22.98], [-3.96, 0.06, 23.62], [-1.95, 2.8, 23.67], [-1.93, 1.79, 24.4], [-3.95, 2.3, 7.64], [-5.93, 3.84, 8.04], [-7.9, 1.14, 8.0], [-7.9, 5.49, 8.38], [-5.93, 3.76, 10.6], [-7.9, 5.4, 11.04], [-5.93, 2.62, 11.08], [-5.93, 1.5, 11.56], [-3.95, 5.19, 13.67], [-5.93, 1.3, 14.18], [0.0, 4.07, 14.18], [-7.9, 2.94, 14.69], [-5.93, 1.07, 16.79], [0.0, 2.71, 17.3], [-5.93, 5.48, 17.3], [-5.93, 4.35, 17.81], [-3.96, 2.52, 19.95], [-5.92, 4.21, 20.39], [-0.01, 1.42, 20.49], [-0.02, 0.31, 21.03], [-5.93, 3.88, 22.98], [-7.89, 0.04, 23.6], [-5.94, 2.8, 23.54], [-5.96, 1.71, 24.14], [-0.18, 3.93, 42.76], [-5.98, 2.81, 42.04], [-2.09, 2.87, 42.01], [-3.94, 4.13, 42.57], [-2.14, 1.1, 40.49], [-0.09, 5.19, 40.53], [-4.02, 5.22, 40.48], [-5.93, 1.07, 40.28], [-4.11, 3.86, 38.5], [-2.03, 2.45, 38.35], [-6.01, 2.46, 38.35], [-7.89, 3.89, 38.32], [-6.08, 1.08, 36.44], [-4.01, 5.2, 36.35], [-0.07, 5.21, 36.34], [-1.95, 1.09, 36.25], [-0.14, 3.84, 34.41], [-5.98, 2.43, 34.32], [-2.03, 2.44, 34.31], [-3.92, 3.85, 34.22], [-2.11, 1.08, 32.37], [-0.04, 5.2, 32.28], [-4.0, 5.21, 32.27], [-5.88, 1.09, 32.18], [-4.07, 3.85, 30.36], [-2.01, 2.42, 30.22], [-5.96, 2.45, 30.24], [-7.85, 3.85, 30.17], [-6.04, 1.06, 28.33], [-3.96, 5.18, 28.2], [-0.03, 5.2, 28.21], [-1.9, 1.08, 28.1], [-0.12, 4.02, 26.21], [-5.99, 2.59, 26.34], [-1.94, 2.55, 26.23], [-3.87, 3.86, 26.11]], "relaxed_positions_A": [[-7.9, 2.3, 7.64], [-1.97, 3.84, 8.04], [-3.95, 1.14, 8.0], [-3.95, 5.49, 8.38], [-1.98, 3.76, 10.6], [-3.95, 5.4, 11.04], [-1.98, 2.62, 11.08], [-1.98, 1.5, 11.56], [0.0, 5.19, 13.67], [-1.98, 1.3, 14.18], [-3.95, 4.07, 14.18], [-3.95, 2.94, 14.69], [-1.98, 1.07, 16.79], [-3.95, 2.71, 17.3], [-1.98, 5.48, 17.3], [-1.98, 4.35, 17.81], [-7.89, 2.51, 19.91], [-1.98, 4.16, 20.4], [-3.94, 1.4, 20.46], [-3.92, 0.29, 21.01], [-1.97, 3.78, 22.95], [-3.96, 0.06, 23.63], [-1.95, 2.77, 23.62], [-1.93, 1.75, 24.36], [-3.95, 2.3, 7.64], [-5.93, 3.84, 8.04], [-7.9, 1.14, 8.0], [-7.9, 5.49, 8.38], [-5.93, 3.76, 10.6], [-7.9, 5.4, 11.04], [-5.93, 2.62, 11.08], [-5.93, 1.5, 11.56], [-3.95, 5.19, 13.67], [-5.93, 1.3, 14.18], [0.0, 4.07, 14.18], [-7.9, 2.94, 14.69], [-5.93, 1.07, 16.79], [0.0, 2.71, 17.3], [-5.93, 5.48, 17.3], [-5.93, 4.35, 17.81], [-3.96, 2.5, 19.91], [-5.93, 4.19, 20.41], [-0.01, 1.4, 20.45], [-0.03, 0.29, 20.98], [-5.92, 3.89, 22.96], [-7.9, 0.03, 23.6], [-5.95, 2.79, 23.48], [-5.97, 1.69, 24.06], [-0.17, 3.88, 42.74], [-5.97, 2.77, 42.03], [-2.08, 2.83, 42.0], [-3.93, 4.08, 42.56], [-2.13, 1.06, 40.48], [-0.08, 5.15, 40.52], [-4.01, 5.18, 40.46], [-5.92, 1.03, 40.27], [-4.1, 3.82, 38.48], [-2.02, 2.41, 38.34], [-6.0, 2.42, 38.34], [-7.88, 3.85, 38.3], [-6.07, 1.04, 36.43], [-4.0, 5.16, 36.34], [-0.06, 5.17, 36.33], [-1.94, 1.05, 36.24], [-0.13, 3.8, 34.39], [-5.97, 2.39, 34.3], [-2.02, 2.4, 34.3], [-3.91, 3.81, 34.21], [-2.1, 1.04, 32.36], [-0.03, 5.16, 32.27], [-3.99, 5.17, 32.26], [-5.87, 1.05, 32.17], [-4.07, 3.81, 30.33], [-2.01, 2.38, 30.22], [-5.96, 2.41, 30.23], [-7.85, 3.8, 30.14], [-6.04, 1.01, 28.3], [-3.96, 5.14, 28.18], [-0.04, 5.15, 28.19], [-1.9, 1.04, 28.07], [-0.13, 3.99, 26.16], [-5.99, 2.57, 26.34], [-1.95, 2.51, 26.2], [-3.87, 3.83, 26.05]], "largest_force_eV_per_A": 0.052}, "run_times": ["structure search with the learned potential PET-MAD and D3 (84 atoms): 292 s on 16 vCPUs (AMD EPYC).", "r²SCAN+rVV10 potentials and edges of a bulk crystal in our DFT code, 2 runs (4 atoms): 5 to 8 s each on 16 vCPUs (AMD EPYC).", "HSE06 band edges of a bulk crystal in our DFT code, 2 runs (4 atoms): 6 to 7 s each on 16 vCPUs (AMD EPYC).", "r²SCAN+rVV10 relaxation of a slab in our DFT code, 3 runs (36 to 84 atoms): 40 to 183 s each on 16 vCPUs (AMD EPYC, Intel Xeon).", "r²SCAN+rVV10 single point of a slab in our DFT code, 3 runs (36 to 84 atoms): 26 to 75 s each on 16 vCPUs (Intel Xeon)."]}